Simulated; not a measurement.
{"material": "P6₃/mmc Zn(0001) on F-43m ScPtSb(110)", "family": "metals on semiconductors and insulators", "design": {"substrate": "ScPtSb", "film": "Zn", "fit": 1}, "method": "One abrupt interface between two stoichiometric slabs in vacuum, at 0 K, with the film strained to the substrate. Indices are on the axes of each space group's standard setting. Each crystal was relaxed beforehand in r²SCAN+rVV10 in VASP. The learned potential PET-MAD ranked its faces and endings, and with D3 chose the arrangement, and but for magnetic metals and some other magnets set the film's thinning and inner displacements and each slab's far face, which DFT holds as they are. r²SCAN+rVV10 in our DFT code (PAW, 480 eV, dipole correction) relaxed up to 6 Å on each side of the interface, and the same atoms of each slab alone, for up to three pairs of endings. The values are those of the pair with the highest work of separation less the cost of its two cuts, which is the potential's less what the bare slabs gain in DFT. Band edges are those of the unstrained bulk crystals in HSE06, plus any spin–orbit shift from r²SCAN in VASP, lined up by the atoms' potentials in each slab's middle, and followed to the interface along any field there.", "check_against_measurements": {"summary": "The barriers were compared with published measurements on 249 pairs, whatever face was measured and with a pair's two barriers related by its measured gap, and were 0.45 eV off for electrons and 0.53 for holes (root mean square), with the largest misses on wide gaps. Their differences between two substrates under one metal beat predicting none, though for electrons only narrowly without the gaps of over 5 eV, but those between two metals on one substrate didn't: they were 0.44 eV off against 0.38, though 70% of those measured at 0.2 eV or more had the right sign. The works were compared with those of 62 pairs, mostly from liquid drops on ceramics or glass and then raised by 28% (the median by which the solid metals' calculated surface energies exceed their liquids' measured surface tensions), and were 0.76 J/m² too high on average, most of all on nitrides, SiC and diamond, and their differences were worse than predicting none (1.04 against 0.54 J/m²). The dipole is unchecked. Where two metals' barriers were calculated to differ by 0.65 eV or more, the measured difference was typically a third of that, so a ranking of metals is the calculation's, and may not hold in real contacts. The 25 electron barriers that were calculated at 0.6 eV or less, with 1.5 eV or more for holes, were 0.5 eV too low on average. About a fifth of the library was added after this comparison: most of its magnets, ordered alloys and semimetals, every crystal of over 24 atoms, and those with Pr, Nd or a noble gas. Eleven electron barriers with those metals, seven of them Cr's, were then 0.77 eV off, or 0.43 without Cr on BN, which was 2.2 eV too low. Three more were stopped unfinished.", "properties": {"electron barrier": {"bar": "missed, with an error in a change of substrate of 0.63 eV, against a bar of 0.40 and 1.31 for predicting no change", "least_change_taken_as_resolved": "0.65 eV"}, "hole barrier": {"bar": "missed, with an error in a change of substrate of 0.80 eV, against a bar of 0.40 and 1.71 for predicting no change", "least_change_taken_as_resolved": "0.8 eV"}}, "failed": {"a barrier's change between two metals on one substrate": "an error of 0.44 eV, against a bar of 0.40 and 0.38 for predicting no change", "work of separation": "an error in a change of 1.04 J/m², against a bar of 0.45 and 0.54 for predicting no change"}}, "warnings": ["Nothing tests how far the two crystals would react in time, or whether this interface could be grown. Other faces, endings or oxygen contents can give very different values."], "caution": "Some of these results are doubtful; see the notes after them.", "substrate": {"formula": "ScPtSb", "space_group": "F-43m", "lattice_lengths_A": [6.338, 6.338, 6.338], "face": "(110)", "cells_in_the_ending": 1, "outer_planes_before_relaxing": "ScPtSb, ScPtSb at 2.2 Å", "on_the_relaxed_bare_face": "each element's outermost atom lies at a depth of 0.0 Å for Sb, 0.3 Å for Sc and 0.4 Å for Pt", "hse06_gap_eV": 0.78, "r2scan_rvv10_gap_without_spin_orbit_coupling_eV": 0.75, "spin_orbit_coupling_included": true, "bare_ionisation_energy_eV": 4.01, "bare_electron_affinity_eV": 3.23}, "film": {"formula": "Zn", "space_group": "P6_3/mmc", "lattice_lengths_A": [2.628, 2.628, 4.727], "face": "(0001)", "cells_in_the_ending": 1, "outer_planes_before_relaxing": "Zn, Zn at 2.4 Å", "note": "The lattice lengths are the unstrained crystal's, and the bare levels the strained film's.", "bare_work_function_eV": 4.18}, "fit": "10 cells of Zn(0001) on 2 of ScPtSb(110), with [1-100] along [1-10], in 56.8 Å² and 110 atoms; the film is strained by −1.5% and −3.5% in the plane and +5.5% along its normal", "values": {"electron_barrier_eV": 0.72, "hole_barrier_eV": 0.05, "work_of_separation_J_per_m2": 1.43, "shortest_distance_across_A": 2.75, "interface_dipole_eV": 0.22}, "standard_errors": {}, "definitions": {"electron_barrier_eV": "The substrate's conduction edge less the Fermi level.", "hole_barrier_eV": "The Fermi level less the substrate's valence edge.", "work_of_separation_J_per_m2": "The energy to part the interface into two relaxed slabs, with the film still strained.", "shortest_distance_across_A": "The shortest distance between an atom of the substrate and one of the film.", "interface_dipole_eV": "How far joining raises the film's levels against the substrate's, from where a common vacuum level puts them."}, "search": ["the learned potential PET-MAD, with D3's dispersion, relaxed 32 placings, and has a work of separation of 1.70 J/m² for this one", "ScPtSb ends, before relaxing and in one cell of its face, in ScPtSb, ScPtSb at 2.2 Å", "Zn ends, before relaxing and in one cell of its face, in Zn, Zn at 2.4 Å"], "other_endings": [], "bonding": "shortest distance across 2.75 Å (Zn–Pt, the film's atom first); contacts within 1.17 times their covalent radii and 0.7 Å of both atoms' shortest: Zn–Pt 10.6 per nm² at 2.75–2.85 Å, Zn–Sb 7.0 per nm² at 2.77–2.85 Å, Zn–Sc 14.1 per nm² at 2.81–3.22 Å", "structure": {"cell_A": [[4.482, 0.0, 0.0], [0.0, 12.677, 0.0], [0.0, 0.0, 46.08]], "symbols": "Sc Pt Sb Sc Pt Sb Sc Pt Sb Sc Pt Sb Sc Pt Sb Sc Pt Sb Sc Pt Sb Sc Pt Sb Sc Pt Sb Sc Pt Sb Sc Pt Sb Sc Pt Sb Sc Pt Sb Sc Pt Sb Sc Pt Sb Sc Pt Sb Sc Pt Sb Sc Pt Sb Sc Pt Sb Sc Pt Sb Zn Zn Zn Zn Zn Zn Zn Zn Zn Zn Zn Zn Zn Zn Zn Zn Zn Zn Zn Zn Zn Zn Zn Zn Zn Zn Zn Zn Zn Zn Zn Zn Zn Zn Zn Zn Zn Zn Zn Zn Zn Zn Zn Zn Zn Zn Zn Zn Zn Zn", "substrate_atoms": 60, "positions_from_the_learned_potential_A": [[2.24, 3.08, 6.93], [0.0, 1.5, 7.01], [2.24, 12.57, 6.65], [0.0, 12.66, 9.06], [2.24, 4.74, 9.08], [0.0, 3.18, 9.08], [2.24, 3.17, 11.31], [0.0, 1.58, 11.31], [2.24, 0.0, 11.31], [0.0, 0.0, 13.55], [2.24, 4.75, 13.55], [0.0, 3.17, 13.55], [2.24, 3.17, 15.79], [0.0, 1.58, 15.79], [2.24, 0.0, 15.79], [0.0, 0.0, 18.03], [2.24, 4.75, 18.03], [0.0, 3.17, 18.03], [2.24, 3.17, 20.27], [0.0, 1.58, 20.27], [2.24, 0.0, 20.27], [0.01, 12.66, 22.5], [2.23, 4.76, 22.52], [4.47, 3.18, 22.49], [2.21, 3.18, 24.72], [0.02, 1.55, 24.68], [2.28, 12.67, 24.78], [0.14, 0.1, 27.03], [2.07, 4.83, 27.07], [4.34, 3.22, 26.8], [2.24, 9.42, 6.93], [0.0, 7.84, 7.01], [2.24, 6.24, 6.65], [0.0, 6.32, 9.06], [2.24, 11.08, 9.08], [0.0, 9.52, 9.08], [2.24, 9.51, 11.31], [0.0, 7.92, 11.31], [2.24, 6.34, 11.31], [0.0, 6.34, 13.55], [2.24, 11.09, 13.55], [0.0, 9.51, 13.55], [2.24, 9.51, 15.79], [0.0, 7.92, 15.79], [2.24, 6.34, 15.79], [0.0, 6.34, 18.03], [2.24, 11.09, 18.03], [0.0, 9.51, 18.03], [2.24, 9.51, 20.27], [0.0, 7.92, 20.27], [2.24, 6.34, 20.27], [4.47, 6.33, 22.5], [2.24, 11.09, 22.52], [0.01, 9.51, 22.5], [2.27, 9.52, 24.73], [4.46, 7.89, 24.71], [2.2, 6.33, 24.8], [4.34, 6.46, 27.08], [2.39, 11.16, 27.06], [0.14, 9.55, 26.85], [1.18, 8.34, 39.43], [1.95, 7.07, 36.95], [1.19, 8.35, 34.51], [1.93, 7.06, 32.14], [1.06, 8.41, 29.31], [1.18, 10.87, 39.43], [1.95, 9.61, 36.95], [1.19, 10.88, 34.51], [1.96, 9.58, 31.66], [1.08, 11.03, 29.42], [3.42, 9.61, 39.43], [4.19, 8.34, 36.95], [3.44, 9.61, 34.51], [4.2, 8.38, 32.23], [3.27, 9.7, 29.23], [1.18, 0.73, 39.43], [1.95, 12.14, 36.95], [1.19, 0.74, 34.51], [1.99, 12.13, 31.91], [1.11, 0.91, 29.91], [3.42, 12.14, 39.43], [4.19, 10.87, 36.95], [3.44, 12.15, 34.51], [4.19, 10.88, 31.71], [3.29, 12.28, 29.45], [1.18, 3.27, 39.43], [1.95, 2.0, 36.95], [1.19, 3.28, 34.51], [2.0, 2.06, 32.24], [1.24, 3.35, 29.21], [3.42, 2.0, 39.43], [4.19, 0.73, 36.95], [3.44, 2.01, 34.51], [4.21, 0.74, 32.24], [3.41, 2.05, 29.14], [1.18, 5.8, 39.43], [1.95, 4.53, 36.95], [1.19, 5.81, 34.51], [1.99, 4.53, 31.8], [1.19, 5.93, 29.51], [3.42, 4.54, 39.43], [4.19, 3.27, 36.95], [3.44, 4.54, 34.51], [4.24, 3.21, 31.43], [3.43, 4.69, 29.4], [3.42, 7.07, 39.43], [4.19, 5.8, 36.95], [3.44, 7.08, 34.51], [4.22, 5.73, 32.2], [3.37, 7.23, 29.96]], "relaxed_positions_A": [[2.24, 3.08, 6.93], [0.0, 1.5, 7.01], [2.24, 12.57, 6.65], [0.0, 12.66, 9.06], [2.24, 4.74, 9.08], [0.0, 3.18, 9.08], [2.24, 3.17, 11.31], [0.0, 1.58, 11.31], [2.24, 0.0, 11.31], [0.0, 0.0, 13.55], [2.24, 4.75, 13.55], [0.0, 3.17, 13.55], [2.24, 3.17, 15.79], [0.0, 1.58, 15.79], [2.24, 0.0, 15.79], [0.0, 0.0, 18.03], [2.24, 4.75, 18.03], [0.0, 3.17, 18.03], [2.24, 3.17, 20.27], [0.0, 1.58, 20.27], [2.24, 0.0, 20.27], [0.01, 12.65, 22.51], [2.23, 4.75, 22.52], [4.47, 3.16, 22.5], [2.21, 3.17, 24.74], [0.02, 1.54, 24.69], [2.28, 12.66, 24.79], [0.13, 0.08, 27.06], [2.09, 4.84, 27.06], [4.34, 3.2, 26.83], [2.24, 9.42, 6.93], [0.0, 7.84, 7.01], [2.24, 6.24, 6.65], [0.0, 6.32, 9.06], [2.24, 11.08, 9.08], [0.0, 9.52, 9.08], [2.24, 9.51, 11.31], [0.0, 7.92, 11.31], [2.24, 6.34, 11.31], [0.0, 6.34, 13.55], [2.24, 11.09, 13.55], [0.0, 9.51, 13.55], [2.24, 9.51, 15.79], [0.0, 7.92, 15.79], [2.24, 6.34, 15.79], [0.0, 6.34, 18.03], [2.24, 11.09, 18.03], [0.0, 9.51, 18.03], [2.24, 9.51, 20.27], [0.0, 7.92, 20.27], [2.24, 6.34, 20.27], [4.47, 6.32, 22.51], [2.25, 11.09, 22.52], [0.01, 9.5, 22.5], [2.27, 9.51, 24.75], [4.46, 7.88, 24.69], [2.2, 6.33, 24.79], [4.35, 6.44, 27.09], [2.39, 11.17, 27.06], [0.14, 9.53, 26.84], [1.15, 8.37, 39.53], [1.92, 7.11, 37.04], [1.17, 8.38, 34.6], [1.93, 7.1, 32.17], [1.09, 8.44, 29.3], [1.15, 10.91, 39.53], [1.92, 9.64, 37.04], [1.17, 10.92, 34.6], [1.94, 9.62, 31.81], [1.09, 11.04, 29.49], [3.39, 9.64, 39.53], [4.16, 8.37, 37.04], [3.41, 9.65, 34.6], [4.19, 8.41, 32.24], [3.31, 9.74, 29.3], [1.15, 0.77, 39.53], [1.92, 12.18, 37.04], [1.17, 0.78, 34.6], [1.96, 12.18, 31.97], [1.14, 0.94, 29.91], [3.39, 12.18, 39.53], [4.16, 10.91, 37.04], [3.41, 12.18, 34.6], [4.18, 10.91, 31.87], [3.31, 12.29, 29.51], [1.15, 3.3, 39.53], [1.92, 2.03, 37.04], [1.17, 3.31, 34.6], [1.97, 2.08, 32.3], [1.25, 3.39, 29.25], [3.39, 2.04, 39.53], [4.16, 0.77, 37.04], [3.41, 2.04, 34.6], [4.18, 0.78, 32.24], [3.42, 2.07, 29.19], [1.15, 5.84, 39.53], [1.92, 4.57, 37.04], [1.17, 5.85, 34.6], [1.96, 4.55, 31.94], [1.21, 5.95, 29.53], [3.39, 4.57, 39.53], [4.16, 3.3, 37.04], [3.41, 4.58, 34.6], [4.22, 3.25, 31.54], [3.43, 4.71, 29.47], [3.39, 7.11, 39.53], [4.16, 5.84, 37.04], [3.41, 7.11, 34.6], [4.2, 5.78, 32.14], [3.37, 7.26, 29.93]], "largest_force_eV_per_A": 0.016}, "notes_on_the_results": {"known_limit": "Against measurements of liquid metals on crystals with a gap, this method's works of separation did worse than predicting no change. They are those of ideal, clean faces, and can be many times the measured ones, above all on diamond, SiC and nitrides. Our DFT code often warns that a k-mesh, which is shifted off Γ, lacks the crystal's symmetry. For 107 bulk crystals with that warning, the HSE06 gaps were within 0.1 eV of VASP's. Its effect on the slabs is untested. ", "warnings": ["Alone, the slab of ScPtSb has states deep in its gap, as a face that isn't fully reconstructed does. Its bare levels, the dipole and the work may therefore be far from a real surface's, and so may the line-up where the crystals hardly bond."]}, "run_times": ["structure search with the learned potential PET-MAD and D3 (110 atoms): 120 s on 16 vCPUs (AMD EPYC).", "r²SCAN+rVV10 potentials and edges of a bulk crystal in our DFT code (3 atoms): 5 s on 16 vCPUs (AMD EPYC).", "HSE06 band edges of a bulk crystal in our DFT code (3 atoms): 10 s on 16 vCPUs (AMD EPYC).", "r²SCAN+rVV10 relaxation of a slab in our DFT code, 3 runs (50 to 110 atoms): 30 to 349 s each on 16 vCPUs (AMD EPYC).", "r²SCAN+rVV10 single point of a slab in our DFT code (110 atoms): 151 s on 60 vCPUs (Intel Xeon).", "r²SCAN+rVV10 single point of a slab in our DFT code, 2 runs (50 to 60 atoms): 41 to 198 s each on 16 vCPUs (AMD EPYC)."]}